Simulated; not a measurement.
{"formula": "Mg6HfO8", "space_group": "Fm-3m", "property": "effective masses", "method": {"name": "r²SCAN without spin–orbit coupling or phonons, as the bare bands' conductivity masses, averaged over each edge's carriers at 300 K", "program": "The DFT code and BoltzTraP2 26.3.1", "known_error": "In our tests against HSE06 with spin–orbit coupling, r²SCAN's mean masses were 8% off for the electrons of 12 semiconductors and 13% off for the holes of nine, which were mostly too light."}, "notes": ["The distance to the next band is the least at one k-point, among the states within 0.1 eV of the edge.", "Coordinates of k are in the reciprocal axes of the conventional cell.", "The remaining notes are on the crystal's structure and ground state.", "The gap in r²SCAN is typically 20 to 30% too narrow, by our tests."], "structure": {"cell": {"a": 8.563}, "sites": [["Mg", "24d", 0, 0.25, 0.25], ["Hf", "4a", 0, 0, 0], ["O", "8c", 0.25, 0.25, 0.25], ["O", "24e", 0.2393, 0, 0]], "relaxed_in": "r²SCAN", "starting_structure": "a guess, made by putting other elements into a structure that a learned potential had relaxed, and scaling its cell"}, "values": {"electron_mass_mₑ": 0.39, "electron_density_of_states_mass_mₑ": 0.38, "effective_density_of_conduction_states_at_300_K_per_cm3": 5.9e+18, "conduction_bottom_at": "Γ", "distance_to_the_next_conduction_band_eV": 0.82, "hole_mass_mₑ": 2.6, "hole_density_of_states_mass_mₑ": 15, "effective_density_of_valence_states_at_300_K_per_cm3": 1.4e+21, "valence_top_at": "near k = (0.33, 0.33, 0)", "distance_to_the_next_valence_band_eV": 0.0}, "ground_state": {"method": "r²SCAN", "program": "dft", "energy_above_hull_meV_per_atom": 120, "magnetic_order": "none"}, "run_times": {"this_property": ["r²SCAN single point with band energies, 2 runs (15 atoms, 4×4×4 k-mesh): 7 s (bands at 20 k-points) and 10 s (bands at 41 k-points) on 4 vCPUs (AMD EPYC).", "r²SCAN single point with band energies, 4 runs (15 atoms, 4×4×4 k-mesh): from 7 s (bands at 237 k-points) to 11 s (bands at 320 k-points) on 16 vCPUs (AMD EPYC), summing to 36 s.", "BoltzTraP2, band interpolation and Boltzmann transport (15 atoms, 4 bands, 382 irreducible k-points): 15 s on 4 vCPUs (Intel Xeon).", "Together these used 12 vCPU-minutes."]}}